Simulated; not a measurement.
{"property": "local vibrational modes of a defect", "host": "wurtzite AlN", "formula": "AlN", "defect": "Si on a site of Al paired with Zn on a site of Al", "symbol": "Si_Al–Zn_Al", "charge": "+1", "space_group_of_the_host": "P6_3mc", "series": ["Local modes of Si on a site of Al paired with another defect, in wurtzite AlN", "Local modes of Si_Al–Zn_Al in wurtzite AlN, by charge", "Local modes of Si_Al–Zn_Al(+1) across hosts"], "method": "Every value is calculated by DFT, and not measured, in the plane-wave PAW program VASP 6.6.1, and is in the meta-GGA r²SCAN unless it's under another method's name. The cell has 72 sites, on the lattice of r²SCAN in our DFT code, with one mean-value k-point, a cutoff of 500 eV and the PAW files Al, N_GW_new, Si and Zn_GW. Its charge has a uniform background, and its forces no correction for that. Each run began with a rough one in PBEsol, from neutral atoms, whose mismatch in charge can set off a BRMIX warning there. The form and spin that it starts from were the lowest at this charge in HSE06, in a search of many sites, shapes and spins in our DFT code, on an earlier build, in which this charge is stable for some Fermi levels. That leaves out states whose carrier spreads into the host's bands. Such a search misses a lower form in about 4% of cases. r²SCAN relaxed that start, and moved the light atom (Si#1) by ±0.02 Å along three axes. The other force constants began as the perfect supercell's in r²SCAN, with guessed springs for new bonds. Those that a local mode needs were then calculated, by further moves along it, until at least 95% of it lay along calculated moves. That analysis is by our own code. To compare methods, the screened hybrid HSE06 and the GGAs PBEsol and RPBE were each set to relax the defect in that cell, and to move one light atom there along its stiffest axis. All keep that one lattice. Each method's own would change its values. There is no dispersion term, spin–orbit coupling, temperature or zero-point expansion of the lattice.", "lab_check": "For modes of heavier atoms, r²SCAN passed a check against 45 measured lines in semiconductors, with none in an oxide. It found no mode for one. Its harmonic values of the rest were 2.0% off on average and 9% at worst, and its changes between defects in one host were 8% off, with the right sign in 269 of the 270 that were over 3%. HSE06 was about 2% off, and PBEsol and RPBE 3 to 4% too low. Over both H and heavier atoms, 45 isotope shifts were 4.6% off. Most of the measured lines were read in abstracts, reviews and tables, and no mode in a gap of the host's bands was among them.", "known_error": "In 95 defects in oxides, nitrides and other crystals with wide gaps, a cell of about twice this size changed local modes by 0.5% on average and 2.6% at most, but for one that relaxed otherwise. A 2×2×2 k-mesh changed those of about 120 defects by 0.2% on average and 3% at most. Harder PAW files at 950 eV changed 115 defects' modes by 0.5% on average and 7% at most. Moving every atom changed three defects' by at most 0.2%. A mode near a band's edge can count as local in one cell and not in another, and one can be missed if it's weakly localised, above all in a gap, or if it lies mostly on a displaced neighbour. Under 1,000 cm⁻¹ HSE06's values, which come from its forces, are now and then rough. ", "definitions": "A local mode here lies outside the perfect crystal's phonon bands (over 1% above their top, or in a gap and 2.5% clear of them), and has at least 30% of its kinetic energy on the light atoms and their neighbours. The defect's other atoms may have modes of their own, which are given apart, and only where they were calculated and lie over 2% above the bands. The point group is that of the atoms within about 3 Å of the defect, to 0.05 Å. Modes that it makes degenerate are given as one, at their mean, since the cell's shape and its k-points can split them, and can lower the point group too. Wavenumbers are harmonic unless they're called anharmonic, and are for each element's commonest isotope. Whether a mode shows in infrared absorption or Raman scattering isn't calculated. A light atom's force constants and own wavenumbers are with every other atom held, along its three principal axes, and aren't lines of a spectrum. Its quartiles are those of the wavenumbers among which its kinetic energy along that axis is shared once all atoms move. Inside the host's bands these are rough, since they rest mostly on the perfect crystal's force constants, and are no sharp lines. A small v is a vacancy.", "structure_in_r²SCAN": {"shape": "One Si lies on a 4-fold site of Al, with 4 N at 1.74 to 1.79 Å. One Zn lies on a 4-fold site of Al, with 4 N at 1.96 to 2.12 Å. Those two atoms are 3.13 Å apart.", "point_group": "C1", "atoms_Å": {"Si#1": "0.000 0.000 0.000", "N#2": "-1.461 -0.753 -0.581", "N#3": "0.016 1.687 -0.560", "N#4": "1.457 -0.858 -0.561", "N#5": "0.003 -0.012 1.787", "Zn#6": "-1.549 -2.718 -0.089", "N#7": "-1.556 -2.721 2.034"}, "largest_force_left_eV/Å": 0.009}, "electrons_in_r²SCAN": {"net_spin_μB": 1, "moments_in_the_atoms'_spheres_μB": {"Zn#6": 0.08, "N#7": 0.38}, "least_gap_within_one_spin_at_the_k_point_eV": 0.43, "energies_of_other_net_spins_above_it_unrelaxed_eV": {"3 μB": 5.7}}, "top_of_the_host's_phonon_bands_in_r²SCAN": "898 cm⁻¹, from the force constants of a perfect cell of 160 sites. Those lack the long-range field of the longest longitudinal optical waves, which may lie higher, or in a gap. Without that field a gap among the optical bands can also close, and a mode in it then isn't listed.", "local_modes": "In r²SCAN none was found about Si#1, whose motion is shared among the host's own modes, or only weakly localised.", "light_atoms_in_r²SCAN": [{"atom": "Si#1", "neighbours_Å": {"N#2": 1.743, "N#3": 1.778, "N#4": 1.781, "N#5": 1.787}, "principal_axes": [{"axis": "-0.91 -0.34 -0.25", "force_constant_eV/Å²": 34.0, "own_wavenumber_cm⁻¹": 575, "quartiles_cm⁻¹": [340, 470, 760]}, {"axis": "-0.36 0.93 0.05", "force_constant_eV/Å²": 30.9, "own_wavenumber_cm⁻¹": 548, "quartiles_cm⁻¹": [360, 470, 720]}, {"axis": "-0.21 -0.14 0.97", "force_constant_eV/Å²": 29.4, "own_wavenumber_cm⁻¹": 535, "quartiles_cm⁻¹": [290, 440, 700]}]}], "own_wavenumber_of_Si#1_along_its_stiffest_axis": {"by_method_cm⁻¹": {"r²SCAN": 575, "HSE06": 582, "PBEsol": 567, "RPBE": 570}, "methods'_range_as_%_of_their_mean": 2.6}, "bonds_by_method_Å": {"mean from Si#1 to N#2, N#3, N#4 and N#5": {"r²SCAN": 1.772, "HSE06": 1.77, "PBEsol": 1.774, "RPBE": 1.775}}, "host_crystal": {"primitive_cell_Å": ["3.1071 0.0000 0.0000", "-1.5536 2.6908 0.0000", "0.0000 0.0000 4.9789"], "supercell_matrices": {"72 sites": [[-3, -1, -1], [3, 1, -1], [0, -3, 1]]}}, "run_times": ["r²SCAN relaxation, force constants and local modes, in VASP, in the small cell (72 atoms): 1,893 s on 16 vCPUs (Intel Xeon).", "HSE06 relaxation and displacements, in VASP, in the small cell (72 atoms): 1,285 s on 32 vCPUs (AMD EPYC).", "PBEsol relaxation and displacements, in VASP, in the small cell (72 atoms): 461 s on 16 vCPUs (AMD EPYC).", "RPBE relaxation and displacements, in VASP, in the small cell (72 atoms): 234 s on 16 vCPUs (Intel Xeon).", "r²SCAN single point at another spin, in VASP, in the small cell (72 atoms): 167 s on 16 vCPUs (AMD EPYC)."]}